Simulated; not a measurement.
{"formula": "Rb2SiS4", "space_group": "C2/m", "property": "Bader charges", "method": {"name": "r²SCAN+rVV10, with Bader's analysis of the density", "program": "our DFT code", "known_error": "In our tests on over 100 crystals, our DFT code's and VASP's mean charges of an element differed by 0.01 e in the median, and by about 0.3 e at most, in perchlorates, where our DFT code's match a calculation with all the electrons."}, "notes": ["Sites are numbered by element in the order of the structure's list, and are given only where an element's atoms differ by 0.05 e or more.", "A Bader charge is not an oxidation state: in a salt it's usually smaller, and in an alloy it also counts how the atoms share the space.", "Our own script averages the atoms' charges, and gives any maximum of the density on a bond between two like atoms of a non-metal or metalloid to those atoms.", "The remaining notes are on the crystal's structure and ground state.", "The gap in r²SCAN+rVV10 is typically 20 to 30% too narrow, by our tests."], "structure": {"cell": {"a": 14.055, "b": 7.068, "c": 9.361, "beta": 122.52}, "sites": [["Rb", "4i", 0.0861, 0, 0.3494], ["Rb", "4i", 0.3383, 0, 0.2106], ["Si", "4i", 0.3416, 0, 0.793], ["S", "4i", 0.1829, 0, 0.7568], ["S", "4i", 0.3741, 0, 0.6035], ["S", "8j", 0.085, 0.2562, 0.0374]], "relaxed_in": "r²SCAN+rVV10", "starting_structure": "a guess, made by putting other elements into another crystal's structure, and relaxing or resizing it with learned potentials"}, "values": {"mean_charges_e": {"Rb": 0.84, "Si": 2.68, "S": -1.09}, "charges_of_unlike_sites_e": {"S1": -1.39, "S2": -1.43, "S3": -0.76}, "mean_basin_volumes_Å3": {"Rb": 28.1, "Si": 5.8, "S": 33.1}}, "ground_state": {"method": "r²SCAN+rVV10", "program": "our DFT code", "energy_above_hull_meV_per_atom": 0, "magnetic_order": "none"}, "run_times": {"this_property": ["Our DFT code, r²SCAN+rVV10 single point with Bader charges (14 atoms, 108 k-points): 18 s on 16 vCPUs (Intel Xeon)."]}}